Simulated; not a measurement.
{"formula": "La5Fe2Au", "space_group": "I4/mcm", "property": "magnetocrystalline anisotropy and orbital moments", "method": {"name": "r²SCAN with spin–orbit coupling, in the projected form, by second variation, summed by tetrahedra, without the spins' canting", "program": "dft", "known_error": "On 20 ferromagnetic metals in our tests, given their measured structures and orders, it had the measured easy direction for 16 and the anisotropy constant within a factor of two for 10, but another order can reverse its sign. r²SCAN has no unique form for spins that can tilt. On 60 random magnets with small cells, in the DFT code but with smearing, older PAW data and coarser k-meshes, the spin–orbit part in its multicollinear form, which we trust less, differed from the projected form's by a median of 21%, and had the other sign for 6."}, "notes": ["With so heavy an element, second variation can be a third off a self-consistent result.", "The anisotropy is for 0 K, and includes the dipolar energy. We haven't tested the orbital moments against measurements.", "An element's sites are numbered as they come in the structure.", "The remaining notes are on the crystal's structure and ground state.", "r²SCAN can give a metal moments that are too large, or that the real one lacks, and can choose the wrong order."], "structure": {"cell": {"a": 7.552, "c": 15.754}, "sites": [["La", "4c", 0, 0, 0], ["La", "16l", 0.1744, 0.6744, 0.1424], ["Fe", "8h", 0.3921, 0.8921, 0], ["Au", "4a", 0, 0, 0.25]], "relaxed_in": "r²SCAN", "starting_structure": "a guess, made by putting other elements into a known structure and scaling its cell"}, "values": {"anisotropy_constant_MJ_per_m3": 1.75, "anisotropy_energy_meV_per_magnetic_atom": 1.2, "easy_axis": "c", "direction_is_clear_of_the_k_point_error": true, "orbital_moments_μB": {"spins along c": {"La2": -0.002, "Fe": 0.048}, "spins along a": {"La2": -0.003, "Fe": 0.04}}}, "ground_state": {"method": "r²SCAN", "program": "dft", "energy_above_hull_meV_per_atom": null, "magnetic_order": "antiferromagnetic"}, "notes_on_the_results": {"notes": ["In the calculated order, spins are parallel out to 2.30 Å, and opposed in all of the Fe–Fe pairs at 4.34 Å and in none at 6.14 Å. The real crystal's pattern can be another.", "Spin–orbit coupling is added to the collinear state by second variation. In r²SCAN the spin moments within atomic spheres are La2 ±0.08, Fe ±2.58 μB.", "The easy axis is c. Spins at right angles to it, along a, cost 1.23 meV per magnetic atom more, so K = 1.75 MJ/m³, to within about 0.33 from the k-points and how they are summed.", "In meV per magnetic atom, the energy along a less that along c is made of +0.79 from spin–orbit coupling in second variation with smearing, +0.46 from removing the smearing and −0.02 from the dipolar fields between the atoms (without a sample's shape). Half the change in each element's spin–orbit energy is La −0.21, Fe +0.22, Au +0.62. That splits what two elements cause together equally between them, and would add up to the first part if second order were exact. The shares leave out what removing the smearing adds, so they are at best a rough guide to which element causes the anisotropy.", "Orbital moments are means over a site's atoms, projected on orthogonalised (Löwdin) atomic orbitals, in second variation, and positive where parallel to the atom's spin.", "The dipolar part is summed over the spin density of the run without spin–orbit coupling. It leaves out each atom's field on itself, taking an atom to be all the points that lie nearest to it. With touching spheres as the atoms, it would be −0.03 meV per magnetic atom, in place of −0.02.", "In its projected form, r²SCAN sees the spin density only along the direction that is being tested, so a tilt of the spins away from that direction has no exchange field. Symmetry lets the spins cant when they lie along some of these directions. The projected form leaves out the energy of that canting, which can exceed the whole anisotropy, and reverse its sign.", "The finest k-mesh has 3,375 points. The directions' energies are summed on it by tetrahedra, which have no smearing but converge more slowly with the k-mesh. The density, the spin and orbital moments and the elements' shares have a Gaussian smearing of 0.1 eV. The PAW data and the cutoff, of 561 eV, are the defaults of the DFT code.", "The remaining notes are on the crystal's structure and ground state.", "The energy above the hull isn't given."]}, "run_times": {"this_property": ["r²SCAN single point (16 atoms, 5×5×5 k-mesh, spin-polarised): 2.0 min on 8 vCPUs (Intel Xeon).", "NumPy and SciPy, dipolar sum over the spin density: 15 s on 8 vCPUs (Intel Xeon).", "r²SCAN single point with force-theorem magnetic anisotropy, continued from the converged state, 2 runs (16 atoms, 5×5×5 k-mesh, spin-polarised): 11 min (10×10×10 k-mesh for the non-self-consistent bands) and 24 min (15×15×15 k-mesh for the non-self-consistent bands) on 8 vCPUs (Intel Xeon).", "Together these used 5.0 vCPU-hours."]}}